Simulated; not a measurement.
{"series": "Selective deposition: HfCp(NMe₂)₃ [(cyclopentadienyl)tris(dimethylamido)hafnium] on a layer of C₆H₆ [benzene] on each surface", "what_changes": "the surface", "about": "These values are gathered from the members' own records, and the series may have further members that aren't given here. A pair of members is compared in the methods that have both. The methods disagree on it if two put it in opposite orders, each by more than any stated margin, and it's otherwise too close to tell if one is within that margin. Signs are counted likewise. A percentage is null where the mean size is within the margin. Agreement between methods doesn't show that they're right.", "quantities": [{"quantity": "the whole precursor's adsorption energy on the full layer, in eV", "methods_and_checks": ["Plane-wave PAW DFT on slabs in the DFT code. Learned potentials proposed the structures, r²SCAN+rVV10 converged them, and any other method is a single point on those. Energies have no zero-point terms. Each member has the fastest of its searched reactions, by transition-state theory at 250 °C and 10 Pa, so the sort can change along the series. A product can fall back until its by-product leaves, or until a further step uses it up, which is assumed to take a second. An H atom that splits off an arriving molecule on a metal is assumed not to return. The layer is one packing in a small periodic cell, on an ideal slab, and a missing molecule repeats in every cell. A real layer has a range of gaps, and boundaries and dirt, and can spread aside to make room. A co-reactant can also change it, as by hydrolysing a silane's remaining ligands. So these numbers don't say whether a real film grows. No barrier in a layer has been checked against a measurement. Forty cases on layers were searched again, from another seed and with twice the effort. In r²SCAN+rVV10, 76 bound states moved by 0.06 eV on average (5% of the binding), and three were lower by 0.2 to 0.9 eV. 126 reactions' tops moved by 0.15 eV (13% of their mean distance from the gas's level): 12 were lower by 0.2 to 1.3 eV, and 14 higher by 0.2 to 1.0. So the fastest rate at 250 °C moved over a hundredfold on 17 of 75 faces. Both searches share their potentials and their rules for sites, and can miss the same path. These are calculated steps on ideal slabs, and no forecast of whether or where a film grows, even where the methods agree. A rule that we built on such steps called 22 of 50 published cases of selective deposition rightly (44%), where always saying “no selectivity” gets 25."], "members": [{"member": "bare Ru(0001)", "r²SCAN+rVV10": -0.83, "rev-vdW-DF2": -0.7, "optB88-vdW": -0.95}, {"member": "bare W(110)", "r²SCAN+rVV10": -0.91, "rev-vdW-DF2": -0.79, "optB88-vdW": -1.05}], "agreement": {"margin": 0.1, "all methods": {"on_each_member's_sign": {"agree": 2, "disagree": 0}, "on_each_pair's_order": {"agree": 0, "disagree": 0, "too_close_to_tell": 1}}, "rev-vdW-DF2 against r²SCAN+rVV10": {"on_each_member's_sign": {"agree": 2, "disagree": 0}, "on_each_pair's_order": {"agree": 0, "disagree": 0, "too_close_to_tell": 1}, "mean_difference": 0.125, "mean_absolute_difference_as_percent_of_the_mean_size": 14.4, "mean_absolute_difference_in_changes_between_members_as_percent_of_their_mean_size": null}, "optB88-vdW against r²SCAN+rVV10": {"on_each_member's_sign": {"agree": 2, "disagree": 0}, "on_each_pair's_order": {"agree": 0, "disagree": 0, "too_close_to_tell": 1}, "mean_difference": -0.13, "mean_absolute_difference_as_percent_of_the_mean_size": 14.9, "mean_absolute_difference_in_changes_between_members_as_percent_of_their_mean_size": null}}}, {"quantity": "the energy of the fastest reaction's top on the full layer, from the reactants, in eV", "methods_and_checks": ["Plane-wave PAW DFT on slabs in the DFT code. Learned potentials proposed the structures, r²SCAN+rVV10 converged them, and any other method is a single point on those. Energies have no zero-point terms. Each member has the fastest of its searched reactions, by transition-state theory at 250 °C and 10 Pa, so the sort can change along the series. A product can fall back until its by-product leaves, or until a further step uses it up, which is assumed to take a second. An H atom that splits off an arriving molecule on a metal is assumed not to return. The layer is one packing in a small periodic cell, on an ideal slab, and a missing molecule repeats in every cell. A real layer has a range of gaps, and boundaries and dirt, and can spread aside to make room. A co-reactant can also change it, as by hydrolysing a silane's remaining ligands. So these numbers don't say whether a real film grows. No barrier in a layer has been checked against a measurement. Forty cases on layers were searched again, from another seed and with twice the effort. In r²SCAN+rVV10, 76 bound states moved by 0.06 eV on average (5% of the binding), and three were lower by 0.2 to 0.9 eV. 126 reactions' tops moved by 0.15 eV (13% of their mean distance from the gas's level): 12 were lower by 0.2 to 1.3 eV, and 14 higher by 0.2 to 1.0. So the fastest rate at 250 °C moved over a hundredfold on 17 of 75 faces. Both searches share their potentials and their rules for sites, and can miss the same path. These are calculated steps on ideal slabs, and no forecast of whether or where a film grows, even where the methods agree. A rule that we built on such steps called 22 of 50 published cases of selective deposition rightly (44%), where always saying “no selectivity” gets 25."], "members": [{"member": "bare Ru(0001)", "note": "HfCp(NMe₂)₃ → C₁₁H₂₂HfN₃* + H*, by C–H scission. Somewhere on its path inhibitors have moved across the face, with no barrier calculated for that. Somewhere on its path other bonds changed too, or an inhibitor was pushed up.", "r²SCAN+rVV10": 1.01, "rev-vdW-DF2": 1.07, "optB88-vdW": 0.57}, {"member": "bare W(110)", "note": "HfCp(NMe₂)₃ → C₁₁H₂₂HfN₃* + H*, by C–H scission. Its product has a HfC₁₁H₂₂N₃ with no bond to the face or the layer. Whether that would stay wasn't calculated.", "r²SCAN+rVV10": 0.69, "rev-vdW-DF2": 0.74, "optB88-vdW": 0.54}], "agreement": {"margin": 0.1, "all methods": {"on_each_member's_sign": {"agree": 2, "disagree": 0}, "on_each_pair's_order": {"agree": 0, "disagree": 0, "too_close_to_tell": 1}}, "rev-vdW-DF2 against r²SCAN+rVV10": {"on_each_member's_sign": {"agree": 2, "disagree": 0}, "on_each_pair's_order": {"agree": 1, "disagree": 0}, "mean_difference": 0.055, "mean_absolute_difference_as_percent_of_the_mean_size": 6.5, "mean_absolute_difference_in_changes_between_members_as_percent_of_their_mean_size": 3.1}, "optB88-vdW against r²SCAN+rVV10": {"on_each_member's_sign": {"agree": 2, "disagree": 0}, "on_each_pair's_order": {"agree": 0, "disagree": 0, "too_close_to_tell": 1}, "mean_difference": -0.295, "mean_absolute_difference_as_percent_of_the_mean_size": 34.7, "mean_absolute_difference_in_changes_between_members_as_percent_of_their_mean_size": 90.6}}}, {"quantity": "the whole precursor's adsorption energy on the layer with one molecule missing, in eV", "methods_and_checks": ["Plane-wave PAW DFT on slabs in the DFT code. Learned potentials proposed the structures, r²SCAN+rVV10 converged them, and any other method is a single point on those. Energies have no zero-point terms. Each member has the fastest of its searched reactions, by transition-state theory at 250 °C and 10 Pa, so the sort can change along the series. A product can fall back until its by-product leaves, or until a further step uses it up, which is assumed to take a second. An H atom that splits off an arriving molecule on a metal is assumed not to return. The layer is one packing in a small periodic cell, on an ideal slab, and a missing molecule repeats in every cell. A real layer has a range of gaps, and boundaries and dirt, and can spread aside to make room. A co-reactant can also change it, as by hydrolysing a silane's remaining ligands. So these numbers don't say whether a real film grows. No barrier in a layer has been checked against a measurement. Forty cases on layers were searched again, from another seed and with twice the effort. In r²SCAN+rVV10, 76 bound states moved by 0.06 eV on average (5% of the binding), and three were lower by 0.2 to 0.9 eV. 126 reactions' tops moved by 0.15 eV (13% of their mean distance from the gas's level): 12 were lower by 0.2 to 1.3 eV, and 14 higher by 0.2 to 1.0. So the fastest rate at 250 °C moved over a hundredfold on 17 of 75 faces. Both searches share their potentials and their rules for sites, and can miss the same path. These are calculated steps on ideal slabs, and no forecast of whether or where a film grows, even where the methods agree. A rule that we built on such steps called 22 of 50 published cases of selective deposition rightly (44%), where always saying “no selectivity” gets 25."], "members": [{"member": "bare Ru(0001)", "r²SCAN+rVV10": -1.54, "rev-vdW-DF2": -1.34, "optB88-vdW": -1.42}, {"member": "bare W(110)", "r²SCAN+rVV10": -2.2, "rev-vdW-DF2": -1.77, "optB88-vdW": -1.71}], "agreement": {"margin": 0.1, "all methods": {"on_each_member's_sign": {"agree": 2, "disagree": 0}, "on_each_pair's_order": {"agree": 1, "disagree": 0}}, "rev-vdW-DF2 against r²SCAN+rVV10": {"on_each_member's_sign": {"agree": 2, "disagree": 0}, "on_each_pair's_order": {"agree": 1, "disagree": 0}, "mean_difference": 0.315, "mean_absolute_difference_as_percent_of_the_mean_size": 16.8, "mean_absolute_difference_in_changes_between_members_as_percent_of_their_mean_size": 34.8}, "optB88-vdW against r²SCAN+rVV10": {"on_each_member's_sign": {"agree": 2, "disagree": 0}, "on_each_pair's_order": {"agree": 1, "disagree": 0}, "mean_difference": 0.305, "mean_absolute_difference_as_percent_of_the_mean_size": 16.3, "mean_absolute_difference_in_changes_between_members_as_percent_of_their_mean_size": 56.1}}}, {"quantity": "the energy of the fastest reaction's top on the layer with one molecule missing, from the reactants, in eV", "methods_and_checks": ["Plane-wave PAW DFT on slabs in the DFT code. Learned potentials proposed the structures, r²SCAN+rVV10 converged them, and any other method is a single point on those. Energies have no zero-point terms. Each member has the fastest of its searched reactions, by transition-state theory at 250 °C and 10 Pa, so the sort can change along the series. A product can fall back until its by-product leaves, or until a further step uses it up, which is assumed to take a second. An H atom that splits off an arriving molecule on a metal is assumed not to return. The layer is one packing in a small periodic cell, on an ideal slab, and a missing molecule repeats in every cell. A real layer has a range of gaps, and boundaries and dirt, and can spread aside to make room. A co-reactant can also change it, as by hydrolysing a silane's remaining ligands. So these numbers don't say whether a real film grows. No barrier in a layer has been checked against a measurement. Forty cases on layers were searched again, from another seed and with twice the effort. In r²SCAN+rVV10, 76 bound states moved by 0.06 eV on average (5% of the binding), and three were lower by 0.2 to 0.9 eV. 126 reactions' tops moved by 0.15 eV (13% of their mean distance from the gas's level): 12 were lower by 0.2 to 1.3 eV, and 14 higher by 0.2 to 1.0. So the fastest rate at 250 °C moved over a hundredfold on 17 of 75 faces. Both searches share their potentials and their rules for sites, and can miss the same path. These are calculated steps on ideal slabs, and no forecast of whether or where a film grows, even where the methods agree. A rule that we built on such steps called 22 of 50 published cases of selective deposition rightly (44%), where always saying “no selectivity” gets 25."], "members": [{"member": "bare Ru(0001)", "note": "HfCp(NMe₂)₃ → C₁₁H₂₂HfN₃* + H*, by C–H scission. Somewhere on its path inhibitors have moved across the face, with no barrier calculated for that.", "r²SCAN+rVV10": -0.84, "rev-vdW-DF2": -0.57, "optB88-vdW": -0.66}, {"member": "bare W(110)", "note": "HfCp(NMe₂)₃ → C₁₁H₂₂HfN₃* + H*, by C–H scission.", "r²SCAN+rVV10": -0.76, "rev-vdW-DF2": -0.5, "optB88-vdW": -0.62}], "agreement": {"margin": 0.1, "all methods": {"on_each_member's_sign": {"agree": 2, "disagree": 0}, "on_each_pair's_order": {"agree": 0, "disagree": 0, "too_close_to_tell": 1}}, "rev-vdW-DF2 against r²SCAN+rVV10": {"on_each_member's_sign": {"agree": 2, "disagree": 0}, "on_each_pair's_order": {"agree": 0, "disagree": 0, "too_close_to_tell": 1}, "mean_difference": 0.265, "mean_absolute_difference_as_percent_of_the_mean_size": 33.1, "mean_absolute_difference_in_changes_between_members_as_percent_of_their_mean_size": null}, "optB88-vdW against r²SCAN+rVV10": {"on_each_member's_sign": {"agree": 2, "disagree": 0}, "on_each_pair's_order": {"agree": 0, "disagree": 0, "too_close_to_tell": 1}, "mean_difference": 0.16, "mean_absolute_difference_as_percent_of_the_mean_size": 20.0, "mean_absolute_difference_in_changes_between_members_as_percent_of_their_mean_size": null}}}]}